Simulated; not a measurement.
{"material": "R-3m AgInO₂(01-12) on P6₃/mmc ScAl₃C₃(10-14)", "family": "junctions of semiconductors and insulators", "design": {"substrate": "ScAl3C3", "film": "AgInO2", "fit": 1}, "method": "One abrupt interface between two stoichiometric slabs in vacuum, at 0 K, with the film strained to the substrate. Indices are on the axes of each space group's standard setting. Each crystal was relaxed beforehand in r²SCAN+rVV10 in VASP. The learned potential PET-MAD ranked its faces and endings, and with D3 chose the arrangement, and but for magnetic metals and some other magnets set the film's thinning and inner displacements and each slab's far face, which DFT holds as they are. r²SCAN+rVV10 in our DFT code (PAW, 480 eV, dipole correction) relaxed up to 6 Å on each side of the interface, and the same atoms of each slab alone, for up to three pairs of endings. The values are those of the pair with the highest work of separation less the cost of its two cuts, which is the potential's less what the bare slabs gain in DFT. Band edges are those of the unstrained bulk crystals in HSE06, plus any spin–orbit shift from r²SCAN in VASP, lined up by the atoms' potentials in each slab's middle, and followed to the interface along any field there.", "check_against_measurements": {"summary": "The valence offsets were compared with published measurements on 103 pairs, whatever face was measured, and the conduction offsets on 40, many of them derived from measured gaps. They were 0.91 and 0.93 eV off (root mean square). Half of the valence offsets were within 0.38 eV, but 19 missed by over 1 eV, and the worst by 3.9 eV. Sorted afterwards, those with a face that is said to be made neutral by a partly filled plane, or with a warning of a field, did no better than predicting no change, and those with a gap of over 6 eV were about 1.2 eV off. The work and the dipole are unchecked. About a fifth of the library was added after this comparison: most of its magnets, ordered alloys and semimetals, every crystal of over 24 atoms, and those with Pr, Nd or a noble gas.", "properties": {"valence offset": {"bar": "missed, with a mean error in a change of 0.92 eV, against a bar of 0.35 and 1.76 for predicting no change", "least_change_taken_as_resolved": "0.95 eV"}, "conduction offset": {"bar": "missed, with a mean error in a change of 0.70 eV, against a bar of 0.35 and 1.42 for predicting no change", "least_change_taken_as_resolved": "0.95 eV"}}}, "known_limit": "Our DFT code often warns that a k-mesh, which is shifted off Γ, lacks the crystal's symmetry. For 107 bulk crystals with that warning, the HSE06 gaps were within 0.1 eV of VASP's. Its effect on the slabs is untested.", "warnings": ["Nothing tests how far the two crystals would react in time, or whether this interface could be grown. Other faces, endings or oxygen contents can give very different values."], "caution": "Some of these results are doubtful; see the notes after them.", "substrate": {"formula": "ScAl3C3", "space_group": "P6_3/mmc", "lattice_lengths_A": [3.342, 3.342, 16.691], "face": "(10-14)", "cells_in_the_ending": 1, "outer_planes_before_relaxing": "C, AlC at 0.8 Å, Al₂ at 1.2 Å, Sc₂C₂ at 1.6 Å (the cut goes through a plane of AlC₂, and leaves it partly filled, with C)", "on_the_relaxed_bare_face": "each element's outermost atom lies at a depth of 0.0 Å for C, 0.5 Å for Al and 1.6 Å for Sc", "hse06_gap_eV": 0.73, "r2scan_rvv10_gap_without_spin_orbit_coupling_eV": 0.26, "spin_orbit_coupling_included": false, "bare_ionisation_energy_eV": 5.46, "bare_electron_affinity_eV": 4.73}, "film": {"formula": "AgInO2", "space_group": "R-3m", "lattice_lengths_A": [3.275, 3.275, 18.912], "face": "(01-12)", "cells_in_the_ending": 1, "outer_planes_before_relaxing": "O, AgIn at 0.6 Å, O at 1.2 Å, O at 2.7 Å", "on_the_relaxed_bare_face": "each element's outermost atom lies at a depth of 0.0 Å for O, 0.5 Å for In and 0.6 Å for Ag", "note": "The lattice lengths are the unstrained crystal's, and the bare levels the strained film's.", "hse06_gap_eV": 1.62, "r2scan_rvv10_gap_without_spin_orbit_coupling_eV": 0.7, "spin_orbit_coupling_included": true, "bare_ionisation_energy_eV": 6.08, "bare_electron_affinity_eV": 4.46}, "fit": "3 cells of AgInO₂(01-12) on 1 of ScAl₃C₃(10-14), with [2-1-10] along [1-210], in 67.9 Å² and 248 atoms; the film is strained by +2.9% and +2.1% in the plane and −2.5% along its normal", "values": {"valence_offset_eV": -1.41, "conduction_offset_eV": -0.52, "work_of_separation_J_per_m2": 2.96, "shortest_distance_across_A": 1.79, "interface_dipole_eV": -0.8, "alignment": "staggered (type II), with the lower conduction edge in AgInO₂ and the higher valence edge in ScAl₃C₃"}, "standard_errors": {"valence_offset_eV": 0.2, "conduction_offset_eV": 0.2, "interface_dipole_eV": 0.2}, "definitions": {"valence_offset_eV": "The film's valence edge less the substrate's.", "conduction_offset_eV": "The film's conduction edge less the substrate's.", "work_of_separation_J_per_m2": "The energy to part the interface into two relaxed slabs, with the film still strained.", "shortest_distance_across_A": "The shortest distance between an atom of the substrate and one of the film.", "interface_dipole_eV": "How far joining raises the film's levels against the substrate's, from where a common vacuum level puts them.", "standard_errors": "Rough allowances for tied endings, a field in a slab, charge in r²SCAN's bands or a semimetal's gap on the k-mesh. They aren't statistical, and leave out the method's own error."}, "search": ["the learned potential PET-MAD, with D3's dispersion, relaxed 48 placings of 3 pairs of endings, and has a work of separation of 3.13 J/m² for this one", "ScAl₃C₃ ends, before relaxing and in one cell of its face, in C, AlC at 0.8 Å, Al₂ at 1.2 Å, Sc₂C₂ at 1.6 Å (the cut goes through a plane of AlC₂, and leaves it partly filled, with C)", "AgInO₂ ends, before relaxing and in one cell of its face, in O, AgIn at 0.6 Å, O at 1.2 Å, O at 2.7 Å"], "other_endings": ["in the same DFT with ScAl₃C₃ ending in Al, Al at 0.4 Å, C₂ at 1.2 Å, Al at 1.6 Å (the cut goes through a plane of Al₂, and leaves it partly filled, with Al), which ranks 0.32 J/m² behind: valence offset −1.42 eV, conduction offset −0.54 eV, dipole +0.27 eV and work of separation 2.61 J/m², with a bare ionisation energy of 4.38 eV for ScAl₃C₃ and O–Al nearest across (its joined cell's furthest atom, of Ag, moved 2.54 Å; less sure, for a field in a slab, charge in r²SCAN's own bands, states deep in a bare slab's gap, a rearranged joined cell and the start of a reaction or of mixing)", "in the same DFT with ScAl₃C₃ ending in Al, C₂ at 0.8 Å, Al₂ at 1.2 Å, Sc₂C₂ at 1.6 Å, which ranks 0.45 J/m² behind: valence offset −1.27 eV, conduction offset −0.38 eV, dipole +0.18 eV and work of separation 2.42 J/m², with a bare ionisation energy of 4.63 eV for ScAl₃C₃ and O–Al nearest across (its joined cell's furthest atom, of O, moved 1.65 Å; less sure, for charge in r²SCAN's own bands, states deep in a bare slab's gap and a rearranged joined cell)"], "bonding": "shortest distance across 1.79 Å (O–Al, the film's atom first); contacts within 1.17 times their covalent radii and 0.7 Å of both atoms' shortest: O–Al 7.4 per nm² at 1.79–2.00 Å, O–Sc 2.9 per nm² at 2.13–2.15 Å, Ag–C 5.9 per nm² at 2.28–2.31 Å, In–C 2.9 per nm² at 2.32–2.55 Å, Ag–Al 1.5 per nm² at 2.71 Å", "structure": {"cell_A": [[3.342, 0.0, 0.0], [0.0, 20.314, 0.0], [0.0, 0.0, 60.48]], "symbols": "C Al C Al Al C Sc Sc C Al Al C Al C Al C C Al Al C Sc Sc C Al Al C Al C Al C C Al Al C Sc Sc C Al Al C Al C Al C C Al Al C Sc Sc C Al Al C Al C Al C C Al Al C Sc Sc C Al Al C Al C Al C C Al Al C Sc Sc C Al Al C Al C Al C C Al Al C Sc Sc C Al Al C Al C Al C C Al Al C Sc Sc C Al Al C Al C Al C C Al Al C Sc Sc C Al Al C Al C Al C C Al Al C Sc Sc C Al Al C Al C O Ag In O O Ag In O O Ag In O O Ag In O O Ag In O O Ag In O O Ag In O O Ag In O O Ag In O O Ag In O O Ag In O O Ag In O O Ag In O O Ag In O O Ag In O O Ag In O O Ag In O O Ag In O O Ag In O O Ag In O O Ag In O O Ag In O O Ag In O O Ag In O O Ag In O O Ag In O O Ag In O", "substrate_atoms": 140, "positions_from_the_learned_potential_A": [[3.34, 9.43, 6.59], [1.67, 10.09, 7.05], [1.67, 3.23, 7.78], [3.34, 8.04, 7.84], [1.67, 12.95, 8.07], [3.34, 17.35, 8.28], [1.67, 5.4, 8.33], [1.67, 15.73, 8.18], [3.34, 13.98, 8.17], [1.67, 18.39, 8.62], [3.34, 3.3, 8.64], [1.67, 7.66, 8.92], [1.67, 1.46, 8.69], [1.67, 11.13, 8.8], [3.34, 11.53, 9.74], [3.34, 1.42, 9.65], [3.34, 4.95, 9.8], [1.67, 9.43, 9.98], [3.34, 14.4, 10.18], [1.67, 18.95, 10.56], [3.34, 7.12, 10.55], [3.34, 17.26, 10.6], [1.67, 15.49, 10.57], [3.34, 20.1, 10.79], [1.67, 4.79, 11.02], [3.34, 9.47, 11.18], [3.34, 2.42, 11.34], [3.34, 12.72, 11.29], [1.67, 13.3, 12.08], [1.67, 3.11, 12.07], [1.67, 6.48, 12.16], [3.34, 11.09, 12.45], [1.67, 16.04, 12.54], [3.34, 0.35, 12.86], [1.67, 8.76, 12.89], [1.67, 18.92, 12.89], [0.0, 17.17, 12.93], [1.67, 1.49, 13.24], [0.0, 6.44, 13.33], [1.67, 11.06, 13.65], [1.67, 4.24, 13.69], [1.67, 14.39, 13.69], [0.0, 14.94, 14.48], [0.0, 4.79, 14.48], [3.34, 8.12, 14.52], [1.67, 12.74, 14.83], [3.34, 17.69, 14.92], [1.67, 2.0, 15.23], [0.0, 10.41, 15.27], [0.0, 0.26, 15.27], [1.67, 18.82, 15.31], [0.0, 3.14, 15.62], [1.67, 8.09, 15.71], [0.0, 12.71, 16.03], [3.34, 5.89, 16.06], [3.34, 16.04, 16.06], [1.67, 16.59, 16.86], [1.67, 6.44, 16.86], [1.67, 9.77, 16.89], [3.34, 14.39, 17.21], [1.67, 19.34, 17.3], [3.34, 3.65, 17.61], [1.67, 12.06, 17.65], [1.67, 1.91, 17.65], [0.0, 0.16, 17.69], [1.67, 4.79, 18.0], [0.0, 9.74, 18.09], [1.67, 14.36, 18.4], [1.67, 7.54, 18.44], [1.67, 17.69, 18.44], [0.0, 18.24, 19.23], [0.0, 8.09, 19.23], [3.34, 11.42, 19.27], [1.67, 16.04, 19.59], [3.34, 0.68, 19.68], [1.67, 5.3, 19.99], [0.0, 13.71, 20.03], [0.0, 3.56, 20.03], [1.67, 1.81, 20.06], [0.0, 6.44, 20.38], [1.67, 11.39, 20.47], [0.0, 16.01, 20.78], [3.34, 9.19, 20.82], [3.34, 19.34, 20.82], [1.67, 19.89, 21.61], [1.67, 9.74, 21.61], [1.67, 13.07, 21.65], [3.34, 17.69, 21.96], [1.67, 2.33, 22.05], [3.34, 6.95, 22.37], [1.67, 15.36, 22.41], [1.67, 5.21, 22.41], [0.0, 3.46, 22.44], [1.67, 8.09, 22.76], [0.0, 13.04, 22.85], [1.67, 17.66, 23.16], [1.67, 10.84, 23.2], [1.67, 0.68, 23.2], [0.0, 1.23, 23.99], [0.0, 11.39, 23.99], [3.34, 14.72, 24.03], [1.67, 19.34, 24.34], [3.34, 3.98, 24.43], [1.67, 8.6, 24.75], [-0.0, 17.01, 24.78], [0.0, 6.86, 24.78], [1.67, 5.11, 24.82], [3.34, 9.72, 25.14], [1.67, 14.65, 25.19], [0.0, 19.33, 25.48], [3.32, 12.41, 25.64], [0.01, 2.35, 25.59], [1.68, 2.99, 26.37], [1.65, 13.02, 26.38], [1.65, 16.31, 26.39], [0.01, 0.7, 26.71], [1.68, 5.65, 26.9], [3.32, 10.29, 27.14], [1.67, 18.71, 27.08], [1.68, 8.48, 27.17], [0.01, 6.86, 27.16], [1.64, 11.38, 27.56], [3.32, 16.37, 27.6], [1.68, 0.58, 27.87], [1.62, 14.32, 27.83], [1.72, 4.02, 28.04], [0.05, 4.24, 29.14], [3.28, 14.69, 28.71], [0.01, 18.13, 28.57], [1.72, 2.23, 28.97], [0.03, 7.24, 29.23], [1.58, 11.81, 29.58], [0.02, 0.0, 29.55], [3.33, 10.08, 29.54], [1.69, 8.47, 29.53], [3.24, 12.96, 29.67], [1.69, 17.85, 29.68], [0.05, 2.32, 30.05], [3.27, 15.49, 30.56], [1.57, 16.4, 30.95], [2.82, 17.43, 53.89], [2.82, 15.4, 53.33], [1.15, 18.59, 53.36], [2.82, 20.06, 53.02], [1.15, 18.44, 51.23], [1.15, 16.4, 50.74], [2.82, 19.8, 50.84], [1.15, 0.81, 50.32], [2.82, 19.41, 48.72], [2.82, 17.34, 48.18], [1.15, 0.41, 48.18], [2.82, 1.73, 47.65], [1.15, 20.24, 46.07], [1.15, 18.18, 45.53], [2.82, 1.25, 45.53], [1.14, 16.11, 45.0], [2.82, 0.77, 43.42], [2.82, 19.02, 42.88], [1.15, 15.63, 42.88], [2.82, 16.95, 42.35], [1.15, 1.61, 40.77], [1.15, 19.86, 40.23], [2.82, 16.47, 40.23], [1.14, 17.79, 39.7], [2.82, 15.99, 38.12], [2.82, 0.38, 37.58], [1.15, 17.31, 37.58], [2.82, 18.63, 37.05], [1.21, 16.84, 35.54], [1.18, 1.25, 34.84], [2.91, 18.3, 35.04], [1.26, 19.5, 34.22], [2.99, 17.42, 33.22], [1.9, 15.3, 32.89], [1.31, 18.22, 32.36], [1.68, 19.48, 30.64], [2.82, 3.89, 53.89], [2.82, 1.86, 53.33], [1.15, 5.05, 53.36], [2.82, 6.52, 53.02], [1.15, 4.9, 51.23], [1.15, 2.86, 50.74], [2.82, 6.26, 50.84], [1.15, 7.58, 50.32], [2.82, 5.86, 48.72], [2.82, 3.8, 48.18], [1.15, 7.18, 48.18], [2.82, 8.5, 47.65], [1.15, 6.7, 46.07], [1.15, 4.64, 45.53], [2.82, 8.02, 45.53], [1.14, 2.57, 45.0], [2.82, 7.54, 43.42], [2.82, 5.48, 42.88], [1.15, 2.09, 42.88], [2.82, 3.41, 42.35], [1.15, 8.38, 40.77], [1.15, 6.31, 40.23], [2.82, 2.93, 40.23], [1.14, 4.25, 39.7], [2.82, 2.45, 38.12], [2.82, 7.15, 37.58], [1.15, 3.77, 37.58], [2.82, 5.09, 37.05], [1.03, 3.32, 35.4], [1.09, 8.11, 34.88], [2.64, 4.69, 34.9], [0.92, 6.05, 34.48], [2.48, 4.58, 32.71], [1.72, 2.64, 31.61], [0.8, 5.86, 32.27], [0.12, 5.71, 30.13], [2.82, 10.66, 53.89], [2.82, 8.63, 53.33], [1.15, 11.82, 53.36], [2.82, 13.29, 53.02], [1.15, 11.67, 51.23], [1.15, 9.63, 50.74], [2.82, 13.03, 50.84], [1.15, 14.36, 50.32], [2.82, 12.63, 48.72], [2.82, 10.57, 48.18], [1.15, 13.96, 48.18], [2.82, 15.28, 47.65], [1.15, 13.47, 46.07], [1.15, 11.41, 45.53], [2.82, 14.79, 45.53], [1.14, 9.34, 45.0], [2.82, 14.31, 43.42], [2.82, 12.25, 42.88], [1.15, 8.86, 42.88], [2.82, 10.18, 42.35], [1.15, 15.15, 40.77], [1.15, 13.09, 40.23], [2.82, 9.7, 40.23], [1.14, 11.02, 39.7], [2.82, 9.22, 38.12], [2.82, 13.92, 37.58], [1.15, 10.54, 37.58], [2.82, 11.86, 37.05], [1.22, 10.16, 35.39], [1.09, 14.7, 35.3], [2.92, 11.44, 34.83], [1.3, 12.8, 34.22], [3.03, 10.97, 32.62], [1.9, 8.38, 31.82], [1.4, 12.17, 32.06], [3.23, 13.67, 31.35]], "relaxed_positions_A": [[3.34, 9.43, 6.59], [1.67, 10.09, 7.05], [1.67, 3.23, 7.78], [3.34, 8.04, 7.84], [1.67, 12.95, 8.07], [3.34, 17.35, 8.28], [1.67, 5.4, 8.33], [1.67, 15.73, 8.18], [3.34, 13.98, 8.17], [1.67, 18.39, 8.62], [3.34, 3.3, 8.64], [1.67, 7.66, 8.92], [1.67, 1.46, 8.69], [1.67, 11.13, 8.8], [3.34, 11.53, 9.74], [3.34, 1.42, 9.65], [3.34, 4.95, 9.8], [1.67, 9.43, 9.98], [3.34, 14.4, 10.18], [1.67, 18.95, 10.56], [3.34, 7.12, 10.55], [3.34, 17.26, 10.6], [1.67, 15.49, 10.57], [3.34, 20.1, 10.79], [1.67, 4.79, 11.02], [3.34, 9.47, 11.18], [3.34, 2.42, 11.34], [3.34, 12.72, 11.29], [1.67, 13.3, 12.08], [1.67, 3.11, 12.07], [1.67, 6.48, 12.16], [3.34, 11.09, 12.45], [1.67, 16.04, 12.54], [3.34, 0.35, 12.86], [1.67, 8.76, 12.89], [1.67, 18.92, 12.89], [0.0, 17.17, 12.93], [1.67, 1.49, 13.24], [0.0, 6.44, 13.33], [1.67, 11.06, 13.65], [1.67, 4.24, 13.69], [1.67, 14.39, 13.69], [0.0, 14.94, 14.48], [0.0, 4.79, 14.48], [3.34, 8.12, 14.52], [1.67, 12.74, 14.83], [3.34, 17.69, 14.92], [1.67, 2.0, 15.23], [0.0, 10.41, 15.27], [0.0, 0.26, 15.27], [1.67, 18.82, 15.31], [0.0, 3.14, 15.62], [1.67, 8.09, 15.71], [0.0, 12.71, 16.03], [3.34, 5.89, 16.06], [3.34, 16.04, 16.06], [1.67, 16.59, 16.86], [1.67, 6.44, 16.86], [1.67, 9.77, 16.89], [3.34, 14.39, 17.21], [1.67, 19.34, 17.3], [3.34, 3.65, 17.61], [1.67, 12.06, 17.65], [1.67, 1.91, 17.65], [0.0, 0.16, 17.69], [1.67, 4.79, 18.0], [0.0, 9.74, 18.09], [1.67, 14.36, 18.4], [1.67, 7.54, 18.44], [1.67, 17.69, 18.44], [0.0, 18.24, 19.23], [0.0, 8.09, 19.23], [3.34, 11.42, 19.27], [1.67, 16.04, 19.59], [3.34, 0.68, 19.68], [1.67, 5.3, 19.99], [0.0, 13.71, 20.03], [0.0, 3.56, 20.03], [1.67, 1.81, 20.06], [0.0, 6.44, 20.38], [1.67, 11.39, 20.47], [0.0, 16.01, 20.78], [3.34, 9.19, 20.82], [3.34, 19.34, 20.82], [1.67, 19.89, 21.61], [1.67, 9.74, 21.61], [1.67, 13.07, 21.65], [3.34, 17.69, 21.96], [1.67, 2.33, 22.05], [3.34, 6.95, 22.37], [1.67, 15.36, 22.41], [1.67, 5.21, 22.41], [0.0, 3.46, 22.44], [1.67, 8.09, 22.76], [0.0, 13.04, 22.85], [1.67, 17.66, 23.16], [1.67, 10.84, 23.2], [1.67, 0.68, 23.2], [0.0, 1.23, 23.99], [0.0, 11.39, 23.99], [3.34, 14.72, 24.03], [1.67, 19.34, 24.34], [3.34, 3.98, 24.43], [1.67, 8.6, 24.75], [0.0, 17.01, 24.78], [0.0, 6.86, 24.78], [1.67, 5.11, 24.82], [3.34, 9.72, 25.15], [1.67, 14.66, 25.19], [0.0, 19.33, 25.49], [3.32, 12.45, 25.61], [0.01, 2.36, 25.59], [1.68, 2.98, 26.37], [1.65, 13.02, 26.38], [1.65, 16.31, 26.39], [0.01, 0.7, 26.71], [1.68, 5.65, 26.91], [3.31, 10.26, 27.15], [1.67, 18.72, 27.09], [1.68, 8.47, 27.17], [0.01, 6.84, 27.17], [1.63, 11.38, 27.54], [3.32, 16.37, 27.6], [1.68, 0.6, 27.87], [1.63, 14.31, 27.83], [1.71, 4.01, 28.05], [0.05, 4.24, 29.15], [3.29, 14.7, 28.71], [0.0, 18.11, 28.59], [1.71, 2.24, 28.98], [0.02, 7.24, 29.24], [1.59, 11.81, 29.57], [0.01, -0.03, 29.56], [3.32, 10.09, 29.53], [1.68, 8.43, 29.56], [3.25, 12.96, 29.67], [1.69, 17.82, 29.7], [0.04, 2.34, 30.11], [3.29, 15.48, 30.56], [1.6, 16.39, 30.98], [2.84, 17.46, 53.9], [2.84, 15.43, 53.34], [1.17, 18.62, 53.37], [2.84, 20.09, 53.03], [1.17, 18.47, 51.23], [1.17, 16.43, 50.75], [2.84, 19.83, 50.85], [1.17, 0.84, 50.33], [2.84, 19.43, 48.73], [2.84, 17.37, 48.19], [1.17, 0.44, 48.19], [2.84, 1.76, 47.66], [1.17, 20.27, 46.08], [1.17, 18.21, 45.54], [2.84, 1.28, 45.54], [1.17, 16.14, 45.01], [2.84, 0.8, 43.43], [2.84, 19.05, 42.89], [1.17, 15.66, 42.89], [2.84, 16.98, 42.36], [1.17, 1.64, 40.78], [1.17, 19.89, 40.24], [2.84, 16.5, 40.24], [1.17, 17.82, 39.71], [2.84, 16.02, 38.13], [2.84, 0.41, 37.59], [1.17, 17.34, 37.59], [2.84, 18.66, 37.06], [1.22, 16.87, 35.56], [1.19, 1.32, 34.76], [2.93, 18.35, 35.05], [1.27, 19.56, 34.23], [3.01, 17.45, 33.24], [2.08, 15.32, 32.97], [1.33, 18.23, 32.37], [1.67, 19.48, 30.63], [2.84, 3.92, 53.9], [2.84, 1.89, 53.34], [1.17, 5.08, 53.37], [2.84, 6.55, 53.03], [1.17, 4.93, 51.23], [1.17, 2.89, 50.75], [2.84, 6.29, 50.85], [1.17, 7.61, 50.33], [2.84, 5.89, 48.73], [2.84, 3.83, 48.19], [1.17, 7.21, 48.19], [2.84, 8.53, 47.66], [1.17, 6.73, 46.08], [1.17, 4.67, 45.54], [2.84, 8.05, 45.54], [1.17, 2.6, 45.01], [2.84, 7.57, 43.43], [2.84, 5.51, 42.89], [1.17, 2.12, 42.89], [2.84, 3.44, 42.36], [1.17, 8.41, 40.78], [1.17, 6.34, 40.24], [2.84, 2.96, 40.24], [1.17, 4.28, 39.71], [2.84, 2.48, 38.13], [2.84, 7.18, 37.59], [1.17, 3.8, 37.59], [2.84, 5.12, 37.06], [1.07, 3.37, 35.4], [1.11, 8.15, 34.86], [2.7, 4.72, 34.9], [0.98, 6.11, 34.42], [2.56, 4.57, 32.71], [1.71, 2.53, 31.67], [0.89, 5.78, 32.22], [0.12, 5.71, 30.16], [2.84, 10.69, 53.9], [2.84, 8.66, 53.34], [1.17, 11.85, 53.37], [2.84, 13.32, 53.03], [1.17, 11.7, 51.23], [1.17, 9.66, 50.75], [2.84, 13.06, 50.85], [1.17, 14.38, 50.33], [2.84, 12.66, 48.73], [2.84, 10.6, 48.19], [1.17, 13.98, 48.19], [2.84, 15.3, 47.66], [1.17, 13.5, 46.08], [1.17, 11.44, 45.54], [2.84, 14.82, 45.54], [1.17, 9.37, 45.01], [2.84, 14.34, 43.43], [2.84, 12.28, 42.89], [1.17, 8.89, 42.89], [2.84, 10.21, 42.36], [1.17, 15.18, 40.78], [1.17, 13.12, 40.24], [2.84, 9.73, 40.24], [1.17, 11.05, 39.71], [2.84, 9.25, 38.13], [2.84, 13.95, 37.59], [1.17, 10.57, 37.59], [2.84, 11.89, 37.06], [1.23, 10.17, 35.42], [1.04, 14.75, 35.29], [2.93, 11.47, 34.84], [1.29, 12.82, 34.26], [3.03, 11.0, 32.66], [1.8, 8.48, 31.84], [1.4, 12.22, 32.08], [3.23, 13.65, 31.36]], "largest_force_eV_per_A": 0.023}, "notes_on_the_results": {"warnings": ["The slab of ScAl₃C₃ carries a field, by which its levels are put 0.20 eV higher at the interface than in its middle. The values are less sure for that.", "ScAl₃C₃'s bare levels, and so the dipole, are those of its partly filled plane, and may be far from a real surface's. So may the line-up, where the crystals hardly bond.", "The slab of AgInO₂ carries a field, by which its levels are put 0.14 eV lower at the interface than in its middle. The values are less sure for that.", "In r²SCAN's narrower gaps the two crystals' bands overlap, so charge that passes between them may make the offsets too small.", "The joined cell has rearranged, moving an atom of O in AgInO₂ by 2.0 Å, and another search could end elsewhere.", "The crystals have begun to react or mix, and the values include that. These atoms have lost at least half of their shortest bonds to their own crystal, and are bonded to the other: 1 O of AgInO₂ (from In to Al), 2 Ag of AgInO₂ (from O to C) and 1 O of AgInO₂ (from Ag to Al)."]}, "run_times": ["structure search with the learned potential PET-MAD and D3 (248 atoms): 1,008 s on 16 vCPUs (Intel Xeon).", "r²SCAN+rVV10 potentials and edges of a bulk crystal in our DFT code, 2 runs (4 to 14 atoms): 7 to 11 s each on 16 vCPUs (Intel Xeon).", "HSE06 band edges of a bulk crystal in our DFT code, 2 runs (4 to 14 atoms): 6 to 7 s each on 16 vCPUs (AMD EPYC).", "r²SCAN+rVV10 relaxation of a slab in our DFT code, 7 runs (108 to 248 atoms): 231 to 2,785 s each on 16 vCPUs (AMD EPYC).", "r²SCAN+rVV10 single point of a slab in our DFT code, 7 runs (108 to 248 atoms): 89 to 717 s each on 16 vCPUs (AMD EPYC)."]}